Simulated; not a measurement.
{"material": "Pm-3m YMg(100) on Ia-3d Y₃Al₅O₁₂(100)", "family": "metals on semiconductors and insulators", "design": {"substrate": "Y3Al5O12", "film": "YMg", "fit": 1}, "method": "One abrupt interface between two stoichiometric slabs in vacuum, at 0 K, with the film strained to the substrate. Indices are on the axes of each space group's standard setting. Each crystal was relaxed beforehand in r²SCAN+rVV10 in VASP. The learned potential PET-MAD ranked its faces and endings, and with D3 chose the arrangement, and but for magnetic metals and some other magnets set the film's thinning and inner displacements and each slab's far face, which DFT holds as they are. r²SCAN+rVV10 in our DFT code (PAW, 480 eV, dipole correction) relaxed up to 6 Å on each side of the interface, and the same atoms of each slab alone, for up to three pairs of endings. The values are those of the pair with the highest work of separation less the cost of its two cuts, which is the potential's less what the bare slabs gain in DFT. Band edges are those of the unstrained bulk crystals in HSE06, plus any spin–orbit shift from r²SCAN in VASP, lined up by the atoms' potentials in each slab's middle, and followed to the interface along any field there.", "check_against_measurements": {"summary": "The barriers were compared with published measurements on 249 pairs, whatever face was measured and with a pair's two barriers related by its measured gap, and were 0.45 eV off for electrons and 0.53 for holes (root mean square), with the largest misses on wide gaps. Their differences between two substrates under one metal beat predicting none, though for electrons only narrowly without the gaps of over 5 eV, but those between two metals on one substrate didn't: they were 0.44 eV off against 0.38, though 70% of those measured at 0.2 eV or more had the right sign. The works were compared with those of 62 pairs, mostly from liquid drops on ceramics or glass and then raised by 28% (the median by which the solid metals' calculated surface energies exceed their liquids' measured surface tensions), and were 0.76 J/m² too high on average, most of all on nitrides, SiC and diamond, and their differences were worse than predicting none (1.04 against 0.54 J/m²). The dipole is unchecked. Where two metals' barriers were calculated to differ by 0.65 eV or more, the measured difference was typically a third of that, so a ranking of metals is the calculation's, and may not hold in real contacts. The 25 electron barriers that were calculated at 0.6 eV or less, with 1.5 eV or more for holes, were 0.5 eV too low on average. About a fifth of the library was added after this comparison: most of its magnets, ordered alloys and semimetals, every crystal of over 24 atoms, and those with Pr, Nd or a noble gas. Eleven electron barriers with those metals, seven of them Cr's, were then 0.77 eV off, or 0.43 without Cr on BN, which was 2.2 eV too low. Three more were stopped unfinished.", "properties": {"electron barrier": {"bar": "missed, with an error in a change of substrate of 0.63 eV, against a bar of 0.40 and 1.31 for predicting no change", "least_change_taken_as_resolved": "0.65 eV"}, "hole barrier": {"bar": "missed, with an error in a change of substrate of 0.80 eV, against a bar of 0.40 and 1.71 for predicting no change", "least_change_taken_as_resolved": "0.8 eV"}}, "failed": {"a barrier's change between two metals on one substrate": "an error of 0.44 eV, against a bar of 0.40 and 0.38 for predicting no change", "work of separation": "an error in a change of 1.04 J/m², against a bar of 0.45 and 0.54 for predicting no change"}}, "known_limit": "Against measurements of liquid metals on crystals with a gap, this method's works of separation did worse than predicting no change. They are those of ideal, clean faces, and can be many times the measured ones, above all on diamond, SiC and nitrides.", "warnings": ["Only those faces of Y₃Al₅O₁₂ that have small cells were tried, so it may have one of lower energy.", "Nothing tests how far the two crystals would react in time, or whether this interface could be grown. Other faces, endings or oxygen contents can give very different values."], "caution": "Some of these results are doubtful; see the notes after them.", "substrate": {"formula": "Y3Al5O12", "space_group": "Ia-3d", "lattice_lengths_A": [11.98, 11.98, 11.98], "face": "(100)", "cells_in_the_ending": 1, "outer_planes_before_relaxing": "YAlO, O₃ at 0.6 Å, O₈ at 1.3 Å, Y₄Al₈ at 1.8 Å (the cut goes through a plane of Y₂Al₂O₄, and leaves it partly filled, with YAlO)", "on_the_relaxed_bare_face": "each element's outermost atom lies at a depth of 0.0 Å for O, 0.6 Å for Al and 0.6 Å for Y", "hse06_gap_eV": 6.25, "r2scan_rvv10_gap_without_spin_orbit_coupling_eV": 5.06, "spin_orbit_coupling_included": true, "bare_ionisation_energy_eV": 7.8, "bare_electron_affinity_eV": 1.55}, "film": {"formula": "YMg", "space_group": "Pm-3m", "lattice_lengths_A": [3.802, 3.802, 3.802], "face": "(100)", "cells_in_the_ending": 1, "outer_planes_before_relaxing": "Y, Mg at 1.9 Å", "on_the_relaxed_bare_face": "each element's outermost atom lies at a depth of 0.0 Å for Y and 1.8 Å for Mg", "note": "The lattice lengths are the unstrained crystal's, and the bare levels the strained film's.", "bare_work_function_eV": 3.03}, "fit": "10 cells of YMg(100) on 1 of Y₃Al₅O₁₂(100), with [03-1] along [001], in 143.5 Å² and 360 atoms; the film is strained by −0.4% and −0.4% in the plane and +0.5% along its normal", "values": {"electron_barrier_eV": 1.01, "hole_barrier_eV": 5.23, "work_of_separation_J_per_m2": 2.02, "shortest_distance_across_A": 2.12, "interface_dipole_eV": 0.47}, "standard_errors": {}, "definitions": {"electron_barrier_eV": "The substrate's conduction edge less the Fermi level.", "hole_barrier_eV": "The Fermi level less the substrate's valence edge.", "work_of_separation_J_per_m2": "The energy to part the interface into two relaxed slabs, with the film still strained.", "shortest_distance_across_A": "The shortest distance between an atom of the substrate and one of the film.", "interface_dipole_eV": "How far joining raises the film's levels against the substrate's, from where a common vacuum level puts them."}, "search": ["the learned potential PET-MAD, with D3's dispersion, relaxed 32 placings of 2 pairs of endings, and has a work of separation of 2.04 J/m² for this one", "Y₃Al₅O₁₂ ends, before relaxing and in one cell of its face, in YAlO, O₃ at 0.6 Å, O₈ at 1.3 Å, Y₄Al₈ at 1.8 Å (the cut goes through a plane of Y₂Al₂O₄, and leaves it partly filled, with YAlO)", "YMg ends, before relaxing and in one cell of its face, in Y, Mg at 1.9 Å"], "other_endings": ["in the same DFT with YMg ending in Mg, Y at 1.9 Å, which ranks 0.62 J/m² behind: electron barrier 1.37 eV, hole barrier 4.88 eV, dipole +0.65 eV and work of separation 1.40 J/m², with a bare work function of 3.57 eV for YMg and Mg–O nearest across (its joined cell's furthest atom, of Mg, moved 1.42 Å; less sure, for a rearranged joined cell and a rearranged bare slab)"], "bonding": "shortest distance across 2.12 Å (Y–O, the film's atom first); contacts within 1.17 times their covalent radii and 0.7 Å of both atoms' shortest: Y–O 9.8 per nm² at 2.12–2.81 Å, Mg–Al 0.7 per nm² at 2.83 Å, Y–Al 2.1 per nm² at 2.86–3.18 Å, Y–Y 0.7 per nm² at 3.09 Å, Mg–Y 0.7 per nm² at 3.66 Å", "structure": {"cell_A": [[11.98, 0.0, 0.0], [0.0, 11.98, 0.0], [0.0, 0.0, 50.4]], "symbols": "O Y Al O O O O O O O O O O O Y Y Y Y Al Al Al Al Al Al Al Al O O O O O O O O O O O O Y Y Al Al O O O O O O O O O O O O Y Y Y Y Al Al Al Al Al Al Al Al O O O O O O O O O O O O Y Y Al Al O O O O O O O O O O O O Y Y Y Y Al Al Al Al Al Al Al Al O O O O O O O O O O O O Y Y Al Al O O O O O O O O O O O O Y Y Y Y Al Al Al Al Al Al Al Al O O O O O O O O O O O O Y Y Al Al O O O O O O O O O O O O Y Y Y Y Al Al Al Al Al Al Al Al O O O O O O O O O O O O Y Y Al Al O O O O O O O O O O O O Y Y Y Y Al Al Al Al Al Al Al Al O O O O O O O O O O O O Y Y Al Al O O O O O O O O O O O O Y Y Y Y Al Al Al Al Al Al Al Al O O O O O O O O O O O Y Al O Mg Y Mg Y Mg Y Mg Y Mg Y Mg Y Mg Y Mg Y Mg Y Mg Y Mg Y Mg Y Mg Y Mg Y Mg Y Mg Y Mg Y Mg Y Mg Y Mg Y Mg Y Mg Y Mg Y Mg Y Mg Y Mg Y Mg Y Mg Y Mg Y Mg Y Mg Y Mg Y Mg Y Mg Y Mg Y Mg Y Mg Y Mg Y Mg Y Mg Y", "substrate_atoms": 280, "positions_from_the_learned_potential_A": [[3.44, 8.16, 7.09], [3.05, 6.22, 7.38], [8.24, 7.06, 7.75], [5.26, 6.11, 7.74], [0.71, 5.68, 7.68], [6.47, 0.23, 7.63], [1.26, 9.34, 8.28], [10.67, 3.39, 8.34], [4.76, 2.68, 8.44], [7.06, 8.28, 8.01], [2.22, 1.45, 8.59], [8.18, 5.45, 8.29], [9.74, 7.79, 8.19], [3.8, 10.69, 8.69], [6.05, 10.54, 8.77], [0.18, 7.47, 8.84], [0.06, 1.6, 9.03], [5.93, 4.47, 8.95], [9.35, 9.17, 9.27], [3.05, 2.94, 9.1], [9.17, 2.77, 9.1], [3.1, 9.03, 8.57], [6.03, 1.47, 8.7], [11.92, 4.57, 8.82], [0.69, 10.15, 9.66], [5.76, 7.37, 8.85], [3.47, 4.73, 9.21], [9.76, 1.13, 9.26], [8.44, 10.63, 9.3], [2.39, 7.2, 9.31], [4.72, 8.54, 9.59], [7.38, 2.68, 9.12], [1.11, 3.48, 9.58], [11.03, 9.41, 9.79], [0.58, 11.78, 10.13], [5.48, 0.47, 10.12], [6.52, 6.38, 10.16], [11.26, 5.71, 10.05], [8.96, 5.95, 10.41], [3.12, 0.08, 10.16], [9.02, 11.94, 10.31], [2.94, 5.94, 10.39], [8.68, 8.31, 10.71], [9.31, 3.62, 10.71], [2.22, 9.74, 10.68], [3.35, 2.39, 10.79], [6.37, 10.2, 11.28], [0.38, 7.73, 11.37], [5.65, 4.16, 11.29], [11.59, 1.82, 11.34], [1.75, 5.37, 11.57], [10.18, 11.38, 11.56], [4.16, 6.53, 11.54], [7.82, 0.64, 11.49], [1.49, 2.99, 11.94], [10.5, 8.95, 12.04], [4.47, 9.03, 11.8], [7.47, 2.96, 11.96], [5.96, 6.0, 11.89], [5.99, 0.0, 11.85], [11.97, 5.99, 11.9], [11.98, 0.04, 11.94], [10.47, 3.02, 11.93], [1.44, 8.95, 12.03], [7.48, 8.98, 11.9], [4.51, 2.98, 11.95], [10.19, 6.59, 12.29], [1.76, 0.62, 12.31], [7.78, 5.38, 12.27], [4.2, 11.36, 12.23], [5.64, 1.78, 12.57], [11.58, 4.23, 12.53], [6.32, 7.79, 12.51], [0.32, 10.18, 12.59], [3.36, 3.6, 13.13], [2.63, 8.38, 13.13], [9.35, 2.39, 13.13], [8.62, 9.59, 13.13], [3.0, 5.99, 13.41], [8.99, 0.0, 13.41], [3.0, 0.0, 13.41], [8.99, 5.99, 13.41], [11.37, 0.37, 13.7], [6.6, 11.61, 13.7], [5.38, 5.62, 13.7], [0.61, 6.36, 13.7], [7.2, 3.36, 14.3], [4.78, 9.35, 14.3], [10.77, 8.62, 14.3], [1.21, 2.63, 14.3], [8.38, 7.2, 14.54], [2.39, 10.77, 14.54], [3.6, 1.21, 14.54], [9.59, 4.78, 14.54], [0.0, 4.49, 14.91], [5.99, 1.5, 14.91], [5.99, 7.49, 14.91], [0.0, 10.48, 14.91], [3.0, 3.0, 14.91], [8.99, 8.99, 14.91], [3.0, 8.99, 14.91], [8.99, 3.0, 14.91], [0.0, 7.49, 14.91], [5.99, 10.48, 14.91], [5.99, 4.49, 14.91], [0.0, 1.5, 14.91], [9.59, 10.77, 15.28], [3.6, 7.2, 15.28], [2.39, 4.78, 15.28], [8.38, 1.21, 15.28], [10.77, 2.63, 15.51], [1.21, 8.62, 15.51], [7.2, 9.35, 15.51], [4.78, 3.36, 15.51], [6.6, 5.62, 16.12], [11.37, 6.36, 16.12], [0.61, 0.37, 16.12], [5.38, 11.61, 16.12], [3.0, 0.0, 16.41], [8.99, 5.99, 16.41], [3.0, 5.99, 16.41], [8.99, 0.0, 16.41], [2.63, 2.39, 16.69], [3.36, 9.59, 16.69], [8.62, 3.6, 16.69], [9.35, 8.38, 16.69], [0.37, 4.21, 17.3], [6.36, 1.78, 17.3], [11.61, 10.2, 17.3], [5.62, 7.77, 17.3], [7.77, 11.37, 17.53], [4.21, 5.38, 17.53], [10.2, 0.61, 17.53], [1.78, 6.6, 17.53], [7.49, 8.99, 17.9], [4.49, 3.0, 17.9], [10.48, 3.0, 17.9], [1.5, 8.99, 17.9], [0.0, 0.0, 17.9], [0.0, 5.99, 17.9], [5.99, 0.0, 17.9], [5.99, 5.99, 17.9], [4.49, 8.99, 17.9], [7.49, 3.0, 17.9], [1.5, 3.0, 17.9], [10.48, 8.99, 17.9], [4.21, 0.61, 18.27], [7.77, 6.6, 18.27], [1.78, 11.37, 18.27], [10.2, 5.38, 18.27], [11.61, 7.77, 18.51], [5.62, 10.2, 18.51], [0.37, 1.78, 18.51], [6.36, 4.21, 18.51], [9.35, 9.59, 19.12], [8.62, 2.39, 19.12], [3.36, 8.38, 19.12], [2.63, 3.6, 19.12], [8.99, 0.0, 19.4], [3.0, 5.99, 19.4], [8.99, 5.99, 19.4], [3.0, 0.0, 19.4], [5.38, 6.36, 19.69], [0.61, 5.62, 19.69], [11.37, 11.61, 19.69], [6.6, 0.37, 19.69], [1.21, 9.35, 20.29], [10.77, 3.36, 20.29], [4.78, 2.63, 20.29], [7.2, 8.62, 20.29], [2.39, 1.21, 20.53], [8.38, 4.78, 20.53], [9.59, 7.2, 20.53], [3.6, 10.77, 20.53], [5.99, 10.48, 20.9], [0.0, 7.49, 20.9], [0.0, 1.5, 20.9], [5.99, 4.49, 20.9], [8.99, 8.99, 20.9], [3.0, 3.0, 20.9], [8.99, 3.0, 20.9], [3.0, 8.99, 20.9], [5.99, 1.5, 20.9], [0.0, 4.49, 20.9], [0.0, 10.48, 20.9], [5.99, 7.49, 20.9], [3.6, 4.78, 21.27], [9.59, 1.21, 21.27], [8.38, 10.77, 21.27], [2.39, 7.2, 21.27], [4.78, 8.62, 21.5], [7.2, 2.63, 21.5], [1.21, 3.36, 21.5], [10.77, 9.35, 21.5], [0.61, 11.61, 22.11], [5.38, 0.37, 22.11], [6.6, 6.36, 22.11], [11.37, 5.62, 22.11], [8.99, 5.99, 22.4], [3.0, 0.0, 22.4], [8.99, 0.0, 22.4], [3.0, 5.99, 22.4], [8.62, 8.38, 22.68], [9.35, 3.6, 22.68], [2.63, 9.59, 22.68], [3.36, 2.39, 22.68], [6.36, 10.18, 23.29], [0.36, 7.74, 23.29], [5.6, 4.21, 23.31], [11.62, 1.78, 23.26], [1.8, 5.37, 23.56], [10.19, 11.39, 23.56], [4.19, 6.57, 23.6], [7.77, 0.62, 23.53], [1.47, 2.99, 23.81], [10.49, 9.0, 23.83], [4.5, 8.98, 23.84], [7.46, 2.97, 23.8], [5.98, 5.99, 23.89], [6.0, 11.97, 23.87], [0.01, 5.97, 23.88], [0.01, 0.02, 23.89], [10.49, 2.98, 23.84], [1.5, 8.95, 23.83], [7.5, 8.99, 23.89], [4.47, 3.0, 23.89], [10.21, 6.58, 24.27], [1.81, 0.6, 24.3], [7.76, 5.4, 24.25], [4.22, 11.38, 24.31], [5.6, 1.79, 24.49], [11.57, 4.2, 24.49], [6.36, 7.77, 24.51], [0.4, 10.2, 24.41], [3.32, 3.61, 25.12], [2.59, 8.29, 25.06], [9.35, 2.34, 25.02], [8.65, 9.62, 25.07], [3.03, 5.94, 25.55], [9.03, 0.01, 25.5], [3.01, 11.98, 25.49], [8.96, 6.02, 25.36], [11.38, 0.36, 25.7], [6.66, 11.64, 25.64], [5.35, 5.62, 25.81], [0.67, 6.23, 25.74], [7.18, 3.45, 26.13], [4.8, 9.39, 26.24], [10.9, 8.56, 26.19], [0.99, 2.54, 26.21], [8.39, 7.29, 26.43], [2.42, 10.67, 26.5], [3.59, 1.32, 26.51], [9.48, 4.82, 26.57], [11.87, 4.41, 26.84], [5.93, 1.5, 26.76], [6.02, 7.55, 26.86], [0.19, 10.43, 26.68], [2.71, 2.83, 26.66], [9.1, 9.03, 26.8], [2.99, 8.96, 26.7], [8.92, 3.04, 26.61], [0.07, 7.42, 26.87], [6.02, 10.52, 26.83], [6.09, 4.52, 27.0], [11.81, 1.41, 27.14], [9.75, 10.72, 27.2], [3.67, 7.38, 27.36], [2.32, 4.34, 27.54], [8.23, 1.53, 27.43], [10.52, 2.69, 27.5], [1.27, 8.51, 27.61], [7.27, 9.43, 27.47], [5.2, 3.3, 27.93], [6.81, 5.71, 28.1], [11.36, 6.38, 28.18], [5.45, 11.64, 28.03], [9.06, 6.33, 28.33], [10.42, 11.17, 28.86], [9.51, 8.46, 28.55], [5.65, 8.66, 43.31], [6.85, 6.26, 41.35], [5.65, 8.66, 39.43], [6.85, 6.26, 37.55], [5.65, 8.66, 35.64], [6.82, 6.24, 33.78], [5.45, 8.71, 31.73], [6.47, 6.15, 30.25], [6.85, 0.27, 43.31], [8.05, 9.86, 41.35], [6.85, 0.27, 39.43], [8.05, 9.86, 37.55], [6.85, 0.27, 35.64], [8.0, 9.8, 33.66], [7.0, 0.29, 31.71], [7.91, 9.53, 29.67], [8.05, 3.87, 43.31], [9.24, 1.47, 41.35], [8.05, 3.87, 39.43], [9.24, 1.47, 37.55], [8.05, 3.87, 35.64], [9.24, 1.48, 33.74], [8.27, 3.92, 31.64], [9.33, 1.8, 29.37], [2.06, 9.86, 43.31], [3.25, 7.46, 41.35], [2.06, 9.86, 39.43], [3.25, 7.46, 37.55], [2.06, 9.86, 35.64], [3.31, 7.54, 33.88], [2.11, 9.73, 31.73], [3.18, 7.46, 29.52], [3.26, 1.47, 43.31], [4.45, 11.06, 41.35], [3.26, 1.47, 39.43], [4.45, 11.05, 37.55], [3.25, 1.47, 35.64], [4.47, 11.11, 33.72], [3.19, 1.53, 31.83], [4.48, 11.23, 29.88], [4.45, 5.07, 43.31], [5.65, 2.67, 41.35], [4.45, 5.06, 39.43], [5.65, 2.67, 37.55], [4.45, 5.06, 35.64], [5.69, 2.71, 33.7], [4.18, 5.15, 31.96], [5.5, 2.87, 30.07], [10.44, 11.06, 43.31], [11.64, 8.66, 41.35], [10.44, 11.05, 39.43], [11.64, 8.66, 37.55], [10.44, 11.05, 35.64], [11.58, 8.66, 33.65], [10.29, 11.13, 31.64], [11.55, 8.48, 29.74], [11.64, 2.67, 43.31], [0.86, 0.27, 41.35], [11.64, 2.67, 39.43], [0.86, 0.27, 37.55], [11.64, 2.67, 35.64], [0.85, 0.18, 33.72], [11.67, 2.47, 31.83], [0.93, 0.26, 29.87], [0.86, 6.26, 43.31], [2.06, 3.87, 41.35], [0.86, 6.26, 39.43], [2.06, 3.87, 37.55], [0.86, 6.26, 35.64], [1.98, 3.83, 33.78], [1.2, 6.42, 31.94], [2.19, 3.91, 29.73], [9.25, 7.46, 43.31], [10.44, 5.07, 41.35], [9.25, 7.46, 39.43], [10.44, 5.06, 37.55], [9.24, 7.46, 35.64], [10.5, 5.05, 33.79], [9.18, 7.25, 31.78], [11.1, 5.09, 30.32]], "relaxed_positions_A": [[3.44, 8.16, 7.09], [3.05, 6.22, 7.38], [8.24, 7.06, 7.75], [5.26, 6.11, 7.74], [0.71, 5.68, 7.68], [6.47, 0.23, 7.63], [1.26, 9.34, 8.28], [10.67, 3.39, 8.34], [4.76, 2.68, 8.44], [7.06, 8.28, 8.01], [2.22, 1.45, 8.59], [8.18, 5.45, 8.29], [9.74, 7.79, 8.19], [3.8, 10.69, 8.69], [6.05, 10.54, 8.77], [0.18, 7.47, 8.84], [0.06, 1.6, 9.03], [5.93, 4.47, 8.95], [9.35, 9.17, 9.27], [3.05, 2.94, 9.1], [9.17, 2.77, 9.1], [3.1, 9.03, 8.57], [6.03, 1.47, 8.7], [11.92, 4.57, 8.82], [0.69, 10.15, 9.66], [5.76, 7.37, 8.85], [3.47, 4.73, 9.21], [9.76, 1.13, 9.26], [8.44, 10.63, 9.3], [2.39, 7.2, 9.31], [4.72, 8.54, 9.59], [7.38, 2.68, 9.12], [1.11, 3.48, 9.58], [11.03, 9.41, 9.79], [0.58, 11.78, 10.13], [5.48, 0.47, 10.12], [6.52, 6.38, 10.16], [11.26, 5.71, 10.05], [8.96, 5.95, 10.41], [3.12, 0.08, 10.16], [9.02, 11.94, 10.31], [2.94, 5.94, 10.39], [8.68, 8.31, 10.71], [9.31, 3.62, 10.71], [2.22, 9.74, 10.68], [3.35, 2.39, 10.79], [6.37, 10.2, 11.28], [0.38, 7.73, 11.37], [5.65, 4.16, 11.29], [11.59, 1.82, 11.34], [1.75, 5.37, 11.57], [10.18, 11.38, 11.56], [4.16, 6.53, 11.54], [7.82, 0.64, 11.49], [1.49, 2.99, 11.94], [10.5, 8.95, 12.04], [4.47, 9.03, 11.8], [7.47, 2.96, 11.96], [5.96, 6.0, 11.89], [5.99, 0.0, 11.85], [11.97, 5.99, 11.9], [11.98, 0.04, 11.94], [10.47, 3.02, 11.93], [1.44, 8.95, 12.03], [7.48, 8.98, 11.9], [4.51, 2.98, 11.95], [10.19, 6.59, 12.29], [1.76, 0.62, 12.31], [7.78, 5.38, 12.27], [4.2, 11.36, 12.23], [5.64, 1.78, 12.57], [11.58, 4.23, 12.53], [6.32, 7.79, 12.51], [0.32, 10.18, 12.59], [3.36, 3.6, 13.13], [2.63, 8.38, 13.13], [9.35, 2.39, 13.13], [8.62, 9.59, 13.13], [3.0, 5.99, 13.41], [8.99, 0.0, 13.41], [3.0, 0.0, 13.41], [8.99, 5.99, 13.41], [11.37, 0.37, 13.7], [6.6, 11.61, 13.7], [5.38, 5.62, 13.7], [0.61, 6.36, 13.7], [7.2, 3.36, 14.3], [4.78, 9.35, 14.3], [10.77, 8.62, 14.3], [1.21, 2.63, 14.3], [8.38, 7.2, 14.54], [2.39, 10.77, 14.54], [3.6, 1.21, 14.54], [9.59, 4.78, 14.54], [0.0, 4.49, 14.91], [5.99, 1.5, 14.91], [5.99, 7.49, 14.91], [0.0, 10.48, 14.91], [3.0, 3.0, 14.91], [8.99, 8.99, 14.91], [3.0, 8.99, 14.91], [8.99, 3.0, 14.91], [0.0, 7.49, 14.91], [5.99, 10.48, 14.91], [5.99, 4.49, 14.91], [0.0, 1.5, 14.91], [9.59, 10.77, 15.28], [3.6, 7.2, 15.28], [2.39, 4.78, 15.28], [8.38, 1.21, 15.28], [10.77, 2.63, 15.51], [1.21, 8.62, 15.51], [7.2, 9.35, 15.51], [4.78, 3.36, 15.51], [6.6, 5.62, 16.12], [11.37, 6.36, 16.12], [0.61, 0.37, 16.12], [5.38, 11.61, 16.12], [3.0, 0.0, 16.41], [8.99, 5.99, 16.41], [3.0, 5.99, 16.41], [8.99, 0.0, 16.41], [2.63, 2.39, 16.69], [3.36, 9.59, 16.69], [8.62, 3.6, 16.69], [9.35, 8.38, 16.69], [0.37, 4.21, 17.3], [6.36, 1.78, 17.3], [11.61, 10.2, 17.3], [5.62, 7.77, 17.3], [7.77, 11.37, 17.53], [4.21, 5.38, 17.53], [10.2, 0.61, 17.53], [1.78, 6.6, 17.53], [7.49, 8.99, 17.9], [4.49, 3.0, 17.9], [10.48, 3.0, 17.9], [1.5, 8.99, 17.9], [0.0, 0.0, 17.9], [0.0, 5.99, 17.9], [5.99, 0.0, 17.9], [5.99, 5.99, 17.9], [4.49, 8.99, 17.9], [7.49, 3.0, 17.9], [1.5, 3.0, 17.9], [10.48, 8.99, 17.9], [4.21, 0.61, 18.27], [7.77, 6.6, 18.27], [1.78, 11.37, 18.27], [10.2, 5.38, 18.27], [11.61, 7.77, 18.51], [5.62, 10.2, 18.51], [0.37, 1.78, 18.51], [6.36, 4.21, 18.51], [9.35, 9.59, 19.12], [8.62, 2.39, 19.12], [3.36, 8.38, 19.12], [2.63, 3.6, 19.12], [8.99, 0.0, 19.4], [3.0, 5.99, 19.4], [8.99, 5.99, 19.4], [3.0, 0.0, 19.4], [5.38, 6.36, 19.69], [0.61, 5.62, 19.69], [11.37, 11.61, 19.69], [6.6, 0.37, 19.69], [1.21, 9.35, 20.29], [10.77, 3.36, 20.29], [4.78, 2.63, 20.29], [7.2, 8.62, 20.29], [2.39, 1.21, 20.53], [8.38, 4.78, 20.53], [9.59, 7.2, 20.53], [3.6, 10.77, 20.53], [5.99, 10.48, 20.9], [0.0, 7.49, 20.9], [0.0, 1.5, 20.9], [5.99, 4.49, 20.9], [8.99, 8.99, 20.9], [3.0, 3.0, 20.9], [8.99, 3.0, 20.9], [3.0, 8.99, 20.9], [5.99, 1.5, 20.9], [0.0, 4.49, 20.9], [0.0, 10.48, 20.9], [5.99, 7.49, 20.9], [3.6, 4.78, 21.27], [9.59, 1.21, 21.27], [8.38, 10.77, 21.27], [2.39, 7.2, 21.27], [4.78, 8.62, 21.5], [7.2, 2.63, 21.5], [1.21, 3.36, 21.5], [10.77, 9.35, 21.5], [0.61, 11.61, 22.11], [5.38, 0.37, 22.11], [6.6, 6.36, 22.11], [11.37, 5.62, 22.11], [8.99, 5.99, 22.4], [3.0, 0.0, 22.4], [8.99, 0.0, 22.4], [3.0, 5.99, 22.4], [8.62, 8.38, 22.68], [9.35, 3.6, 22.68], [2.63, 9.59, 22.68], [3.36, 2.39, 22.68], [6.36, 10.18, 23.28], [0.37, 7.74, 23.29], [5.59, 4.21, 23.3], [11.63, 1.78, 23.25], [1.8, 5.36, 23.56], [10.19, 11.39, 23.55], [4.19, 6.57, 23.58], [7.77, 0.61, 23.51], [1.46, 3.0, 23.85], [10.49, 9.0, 23.86], [4.5, 8.98, 23.87], [7.45, 2.97, 23.82], [5.97, 5.98, 23.91], [6.0, 11.97, 23.89], [0.01, 5.95, 23.9], [0.01, 0.01, 23.89], [10.49, 2.97, 23.84], [1.5, 8.94, 23.85], [7.5, 8.99, 23.9], [4.47, 3.0, 23.9], [10.21, 6.58, 24.26], [1.81, 0.59, 24.28], [7.76, 5.41, 24.24], [4.22, 11.38, 24.29], [5.61, 1.78, 24.49], [11.56, 4.19, 24.49], [6.37, 7.77, 24.51], [0.39, 10.18, 24.41], [3.34, 3.62, 25.14], [2.6, 8.29, 25.07], [9.32, 2.33, 24.99], [8.66, 9.62, 25.08], [3.02, 5.93, 25.6], [9.03, 0.02, 25.52], [3.02, 11.98, 25.48], [8.96, 6.01, 25.35], [11.4, 0.34, 25.66], [6.66, 11.64, 25.65], [5.36, 5.62, 25.78], [0.65, 6.21, 25.73], [7.17, 3.46, 26.13], [4.82, 9.4, 26.23], [10.91, 8.56, 26.19], [1.03, 2.55, 26.17], [8.42, 7.28, 26.43], [2.42, 10.66, 26.47], [3.62, 1.32, 26.48], [9.5, 4.8, 26.53], [11.84, 4.39, 26.91], [5.92, 1.5, 26.81], [6.04, 7.56, 26.86], [0.22, 10.42, 26.7], [2.74, 2.84, 26.69], [9.1, 9.02, 26.81], [3.02, 8.97, 26.71], [8.91, 3.03, 26.59], [0.07, 7.4, 26.87], [6.03, 10.52, 26.86], [6.08, 4.53, 27.0], [11.9, 1.38, 27.07], [9.76, 10.72, 27.2], [3.7, 7.37, 27.36], [2.29, 4.37, 27.54], [8.23, 1.54, 27.43], [10.56, 2.59, 27.35], [1.28, 8.47, 27.6], [7.29, 9.43, 27.45], [5.18, 3.33, 27.92], [6.76, 5.75, 28.1], [11.34, 6.39, 28.17], [5.49, 11.64, 28.07], [9.06, 6.27, 28.33], [10.43, 11.22, 28.83], [9.51, 8.47, 28.55], [5.64, 8.72, 43.34], [6.83, 6.33, 41.39], [5.64, 8.72, 39.47], [6.83, 6.33, 37.59], [5.64, 8.72, 35.68], [6.81, 6.3, 33.83], [5.43, 8.7, 31.78], [6.49, 6.14, 30.26], [6.84, 0.34, 43.34], [8.03, 9.92, 41.39], [6.84, 0.34, 39.47], [8.03, 9.92, 37.59], [6.83, 0.34, 35.68], [7.97, 9.87, 33.67], [7.02, 0.39, 31.69], [7.88, 9.48, 29.67], [8.03, 3.93, 43.34], [9.23, 1.54, 41.39], [8.03, 3.93, 39.47], [9.23, 1.53, 37.59], [8.03, 3.93, 35.68], [9.26, 1.55, 33.79], [8.23, 3.91, 31.74], [9.42, 1.95, 29.31], [2.04, 9.92, 43.34], [3.24, 7.53, 41.39], [2.04, 9.92, 39.47], [3.24, 7.52, 37.59], [2.04, 9.92, 35.68], [3.32, 7.63, 33.93], [2.13, 9.8, 31.77], [3.15, 7.54, 29.48], [3.24, 1.54, 43.34], [4.44, 11.12, 41.39], [3.24, 1.53, 39.47], [4.44, 11.12, 37.59], [3.24, 1.53, 35.68], [4.48, 11.19, 33.71], [3.14, 1.57, 31.87], [4.48, 11.27, 29.9], [4.44, 5.13, 43.34], [5.64, 2.73, 41.39], [4.44, 5.13, 39.47], [5.64, 2.73, 37.59], [4.44, 5.13, 35.68], [5.65, 2.79, 33.7], [4.16, 5.25, 31.98], [5.41, 2.94, 30.07], [10.43, 11.12, 43.34], [11.63, 8.72, 41.39], [10.43, 11.12, 39.47], [11.63, 8.72, 37.59], [10.43, 11.12, 35.68], [11.55, 8.73, 33.63], [10.25, 11.2, 31.65], [11.5, 8.5, 29.71], [11.63, 2.73, 43.34], [0.84, 0.34, 41.39], [11.63, 2.73, 39.47], [0.84, 0.34, 37.59], [11.63, 2.73, 35.68], [0.84, 0.22, 33.74], [11.69, 2.56, 31.87], [0.91, 0.28, 29.88], [0.84, 6.33, 43.34], [2.04, 3.93, 41.39], [0.85, 6.33, 39.47], [2.04, 3.93, 37.59], [0.84, 6.33, 35.68], [1.97, 3.88, 33.81], [1.22, 6.48, 31.96], [2.18, 3.98, 29.72], [9.23, 7.53, 43.34], [10.43, 5.13, 41.39], [9.23, 7.52, 39.47], [10.43, 5.13, 37.59], [9.23, 7.52, 35.68], [10.47, 5.1, 33.84], [9.13, 7.35, 31.82], [11.04, 5.19, 30.44]], "largest_force_eV_per_A": 0.049}, "notes_on_the_results": {"warnings": ["Y₃Al₅O₁₂'s bare levels, and so the dipole, are those of its partly filled plane, and may be far from a real surface's. So may the line-up, where the crystals hardly bond.", "The joined cell has rearranged, moving an atom of Al in Y₃Al₅O₁₂ by 1.7 Å, and another search could end elsewhere.", "The crystals have begun to react or mix, and the values include that. These atoms have lost at least half of their shortest bonds to their own crystal, and are bonded to the other: 1 O of Y₃Al₅O₁₂ (from Al to Y) and 1 Al of Y₃Al₅O₁₂ (from O to Mg).", "Alone, the slab of Y₃Al₅O₁₂ has rearranged, moving an atom of Al by 2.2 Å. Its bare levels are that slab's, and the work is measured against it."]}, "run_times": ["structure search with the learned potential PET-MAD and D3 (360 atoms): 1,645 s on 16 vCPUs (AMD EPYC).", "r²SCAN+rVV10 potentials and edges of a bulk crystal in our DFT code (80 atoms): 13 s on 16 vCPUs (AMD EPYC).", "HSE06 band edges of a bulk crystal in our DFT code (80 atoms): 28 s on 60 vCPUs (AMD EPYC).", "r²SCAN+rVV10 relaxation of a slab in our DFT code, 7 runs (80 to 360 atoms): 41 to 4,307 s each on 16 vCPUs (AMD EPYC, Intel Xeon).", "r²SCAN+rVV10 single point of a slab in our DFT code, 5 runs (80 to 360 atoms): 13 to 1,292 s each on 16 vCPUs (AMD EPYC, Intel Xeon)."]}